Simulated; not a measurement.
{"formula": "Li2Nb3Cl9", "space_group": "C2/m", "property": "orbital make-up of the electronic states", "method": {"name": "r²SCAN, with Löwdin's projections of the states", "program": "our DFT code", "known_error": "In our tests on 61 crystals, our DFT code and VASP agreed within 0.05 eV on a centre and 1 point on a share nine times in ten, but another choice of orbitals often changes a share by 10 to 60% of itself, and typically moves a centre by 0.1 eV, or by 0.3 for an early metal's d and 0.7 for a metal's p."}, "notes": ["Our DFT code projects the states on free atoms' orbitals, made orthogonal by Löwdin's method, and our own script averages over energy, so counts and shares are approximate.", "A shell's centre is the mean energy of the middle 80% of its filled states, over all its element's atoms, and its marks are the means around their 10% and 90% points. Its count includes its share of the bonds, so a formally empty shell has one too.", "Energies are from the valence-band top, and states are counted down to −17 eV. A shell may have gaps between its marks, so its centre is a mean and needn't be a level. Weight in a distant band can pull a mark far out, and the centre too.", "The shares of the highest filled and the lowest empty state are means over any states that are degenerate with them. Those within 0.3 eV can differ, since a flatter band nearby can outweigh that state.", "The rest of the states lies in shells that aren't named, such as most elements' outer s, or in no orbital, as between the atoms. Most metals' empty p shells aren't projected on, so their neighbours' counts and shares take in part of that weight.", "The remaining notes are on the crystal's structure and ground state.", "The gap of a halide in r²SCAN is typically 25 to 35% too narrow, by our tests."], "caution": "The crystal's structure or ground state is in some doubt; see the notes after the results.", "values": {"filled_shells": {"Nb 4d": {"electrons_per_atom": 3.8, "centre_eV": -3.11, "lower_mark_eV": -7.2, "upper_mark_eV": -0.8}, "Cl 3p": {"electrons_per_atom": 5.4, "centre_eV": -4.29, "lower_mark_eV": -6.0, "upper_mark_eV": -2.7}}, "shares_within_0.3_eV_of_the_valence_band_top_percent": {"Nb 4d": 61, "Cl 3p": 33, "the rest": 5}, "shares_within_0.3_eV_of_the_conduction_band_bottom_percent": {"Nb 4d": 81, "Cl 3p": 15, "the rest": 4}, "shares_of_the_highest_filled_state_percent": {"Nb 4d": 62, "Cl 3p": 33, "the rest": 5}, "shares_of_the_lowest_empty_state_percent": {"Nb 4d": 77, "Cl 3p": 18, "the rest": 4}}, "structure": {"cell": {"a": 11.532, "b": 14.587, "c": 9.369, "beta": 114.4}, "sites": [["Li", "8j", 0.2539, 0.1397, 0.4465], ["Nb", "4i", 0.3953, 0, 0.1343], ["Nb", "8j", 0.1176, 0.4001, 0.1406], ["Cl", "4g", 0, 0.2646, 0], ["Cl", "4i", 0.2189, 0, 0.6657], ["Cl", "4i", 0.2577, 0, 0.3071], ["Cl", "8j", 0.0159, 0.3805, 0.3259], ["Cl", "8j", 0.2396, 0.1176, 0.9915], ["Cl", "8j", 0.2252, 0.2198, 0.6642]], "relaxed_in": "r²SCAN", "starting_structure": "a guess, made by putting other elements into another crystal's structure, and relaxing or resizing it with learned potentials"}, "ground_state": {"method": "r²SCAN", "program": "our DFT code", "energy_above_hull_meV_per_atom": 25, "magnetic_order": "none"}, "notes_on_the_results": {"notes": ["The remaining notes are on the crystal's structure and ground state.", "The crystal's relaxation moved far from the starting structure."]}, "run_times": {"this_property": ["Our DFT code, r²SCAN single point with density of states (28 atoms, 3×3×3 k-mesh, 7×7×7 k-mesh for the density of states): 1.7 min on 16 vCPUs (Intel Xeon)."]}}